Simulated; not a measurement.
{"film": "amorphous In–Si oxide (In:Si = 5:1)", "defect": "one H in an oxygen vacancy", "series": "Single H atoms in oxygen vacancies in amorphous In–Si oxide (In:Si = 5:1), from site to site", "method": "Plane-wave PAW DFT in our DFT code, at the one k-point (¼, ¼, ¼) and at the film's own fixed lattice. r²SCAN found the structures, with the middle of a smooth cutoff at 330 eV in the searches and then at 540 eV. HSE06, DD-PBE0 and HISS are single points at those structures, at 510 eV. DD-PBE0 has 1/ε∞ = 0.274 of exact exchange, by the film's calculated ε∞, and HISS is a double range-separated hybrid. An even number of electrons was relaxed without spin, and then tested for a lower magnetic state in r²SCAN, but in the hybrids only at saddles with a narrow gap. \"HSE06, relaxed\" is no single point, but has each structure converged again in HSE06. At each charge DFT relaxed starting structures about the site, and for a full shell that stayed there a learned potential proposed more. The lowest form at the site was taken, which needn't be the lowest in the cell. Where hops were searched, it then settled, step by step, into any lower minimum that it reaches with its electrons kept, either over less than 0.2 eV or, if that minimum is no hop away, by a way no higher than its lowest hop. Values are for the settled form unless they say otherwise. Only forms with the H on metal were searched, and a hydroxyl beside trapped electrons may lie lower, as one did by 1.1 eV in r²SCAN in a cell of amorphous SnO₂. Further electrons count as the defect's if a metal within 4.2 Å of the H has a good share of them, so their trap may be a new bond beside it. Some starts at −1 moved metals, an O or the H by 1 to 3 Å to make room for one, and how fast such a form arises is unknown. The learned potential followed up only the first round of those starts, and only where that gave a new or lower form. A hop moves an O or H by over 1.5 Å to another site, or changes what an H is bonded to. It keeps any trapped electrons at every minimum and saddle on its way, and in r²SCAN has a barrier back of at least 0.15 eV. Its barrier is r²SCAN's highest saddle over the start, with no zero-point energy or correction for images. Where it has several, those within 0.1 eV of that one were tested too, and some lower ones, as where its prefactor is large. Its rate adds the waiting time over any of them that lengthens the wait by a quarter or more in some method. An untested one may still be the slowest. A rate is along that one way, and counts no time in any minimum but the start. A hop's end may fall further. A single hop may be undone, so these aren't the activation energies of diffusion. Climbing-image nudged elastic bands (NEBs) ran towards the likeliest neighbouring minima. A saddle was sought at each hump, and any that converged was relaxed down both sides, until saddles, or NEBs with no hump, joined the two ends, or a few rounds had run. The lowest hops found are given, with each sort of end in turn. Rates are from harmonic transition-state theory with quantum modes and no thermal expansion, times Skodje and Truhlar's tunnelling factor for a parabolic barrier. A prefactor is one saddle's rate divided by exp(−barrier/kT), so it includes the zero-point energy, which the barrier leaves out. Every method's rate has r²SCAN's prefactor, in which any other mode within 15 cm⁻¹ of zero counts as 15. The modes are the whole cell's, at the lower cutoff. Structures and charges are r²SCAN's. A metal counts as bonded to O and to H within 2.65 and 2.45 Å for In and 2.15 and 1.95 Å for Si. A bond to O is broken or made if it passes that by 0.15 Å on both sides. Coordinates are in Å from the O, the vacant site, the H or the middle of two H.", "film's_making": "The film is modelled by 6 cubic and periodic cells of 155 atoms, with no surface and no hydrogen of their own. They're fully oxidised (In at +3, Si at +4), so no cation dopes them, and they have no carriers. A learned potential cooled each from a melt, at 30 K/ps from 1,900 to 700 K, at no pressure. Its cations began mixed at random, and cells so small can't show whether they would separate. r²SCAN relaxed the cells to zero pressure, though a cube keeps a shear stress, mostly of 1 to 2 GPa, and aged them: it put a vacancy (neutral, and +2) or a proton at each O, or a hydride beside each metal atom, relaxed, undid that and relaxed again, and kept forms that were over 0.04 eV lower with no O–O or metal–metal bond. A wider search can still find lower ones. A sputtered or ALD film isn't made so, and its structure may differ.", "known_errors": "A random sample of defects was repeated, across some tens of amorphous oxides of In or Sn with various other cations. At the same structures, 55 r²SCAN barriers differed in VASP by 0.04 eV (root mean square; 5% of their mean). Against the RPA at the same structures, 227 barriers differed by 14% of their mean in r²SCAN, 8% in HSE06, 7% in DD-PBE0 and 18% in HISS (root mean squares). On average r²SCAN's were 7% lower, and HISS's 7% higher. The following tests are of the same methods in amorphous In–Ga–Zn oxides, and not in this film. At 34 sites r²SCAN's search was repeated with twice the effort and another seed. Of their 50 lowest barriers, 37 stayed within 0.05 eV. The rest moved by a median of 24%, and three several-fold, mostly as the defect began in another form. At the full cutoff and with opposite finite differences, 12 hops' r²SCAN prefactors moved by 0.08 of a decade (root mean square; 20%), but the harmonic approximation itself wasn't tested. Converged again in cells eight times as large, in r²SCAN at the lower cutoff, 61 barriers moved by 0.10 eV (root mean square; 12% of their mean), and most where the defect rearranges the film widely. Nine more had saddles whose filled level lay over r²SCAN's conduction edge or within 0.3 eV of it, and at least four of those ionised. Even with their electrons kept at the defect, the nine fell by 25% on average (17% in HSE06 at those structures), and two by over 75%.", "lab_check": "Nothing that this method gives for defects in this film has been checked against measurements. Against six measured amorphous oxides with Sn or Mg, HSE06's gaps were on average 31% too narrow, and HISS's and DD-PBE0's 12 and 15% off (root mean squares). What follows is of the same method in oxides of In, Ga and Zn alone. We found no measured barrier or rate that is known to be this defect's, so these values are unchecked. Models of films' anneals and transistors' drift that were built on like calculations have missed their tests against measurements.", "cell": {"atoms": "In50 Si10 O95", "side_Å": 12.71, "film's_density_g/cm³": 6.14}, "site": "cell 2, site 64 (In4), an O that was chosen at random, apart from its cell's others", "charges": [{"charge": "+1", "start": {"vacant_O_site_in_the_perfect_film,_which_isn't_the_chosen_one": {"its_metals_(and_how_many_O_each_has)": "In at 2.07 Å (5 O), In at 2.09 Å (6 O), In at 2.16 Å (6 O)", "Bader_charge_e": -1.29, "electron's_potential_energy_over_the_mean_at_O_eV": 0.65}, "hydrogen_is": "H on metal", "hydrogen": [{"nearest_O_Å": 2.485, "its_metals": "In at 1.69 Å (3 O)", "Bader_charge_e": -0.31}]}, "search": "72 relaxations at neighbouring places, 24 NEBs and 34 saddles", "ionising": "It can give electrons to the conduction band, as it becomes a hydroxyl. In r²SCAN the lowest such way found has its top 0.27 eV over the start. That is only an upper bound, and has no rate, since the band lies well over its true edge at this k-point. That way is lower than any hop that was found at this charge, so in r²SCAN it would probably ionise first.", "hops": [{"hop": "H moves among the metals", "saddles_on_the_way": 4, "at_the_highest": "a rearrangement on the way", "H_moves_Å": [1.89], "film's_change": {"furthest_move": "O by 1.78 Å", "move_over_0.5_Å": "5 O and 3 In", "bonds_broken": "6 In–O", "bonds_made": "8 In–O"}, "saddle": {"its_unstable_mode_moves_most": "In", "hydrogen": [{"nearest_O_Å": 2.625, "its_metals": "In at 2.03 Å (5 O), In at 2.15 Å (5 O), In at 2.26 Å (5 O)", "Bader_charge_e": -0.5}], "moving_O's_metals": "In at 2.06 Å (5 O), In at 2.14 Å (6 O), In at 2.15 Å (6 O)", "atoms_within_3.5_Å_of_the_moving_O_xyz": "O 0.00 0.00 0.00; In -0.47 -1.96 -0.42; In -1.16 1.50 0.98; In 1.76 0.13 1.24; O 0.81 1.96 1.71; O 1.82 -2.06 0.66; O -2.03 -1.08 -1.68; O -3.03 0.47 0.85; O -0.80 3.11 -0.25; O 2.88 1.47 -0.12; H 1.05 -2.46 -2.02; O -0.57 -3.03 1.38; O 0.97 2.33 -2.30; In 1.66 0.60 -2.94; O 1.14 -0.76 3.18; In 1.52 3.13 -0.25", "imaginary_wavenumber_cm⁻¹": 45}, "end": {"hydrogen_is": "H on metal", "hydrogen": [{"nearest_O_Å": 2.621, "its_metals": "In at 1.98 Å (5 O), In at 1.98 Å (5 O)", "Bader_charge_e": -0.47}]}, "end_over_the_start_eV": {"r²SCAN": 1.08, "HSE06": 1.06, "DD-PBE0": 1.06, "HISS": 1.08, "HSE06, relaxed": 1.06}, "barrier_eV": {"r²SCAN": 1.3, "HSE06": 1.33, "DD-PBE0": 1.35, "HISS": 1.43, "HSE06, relaxed": 1.33}, "barrier's_range_across_methods": {"eV": 0.13, "percent_of_their_mean": 10}, "zero-point_change_eV": -0.04, "rates": {"100 °C": {"prefactor_THz": 12.0, "log10_of_the_rate_per_second": {"r²SCAN": -4.5, "HSE06": -4.9, "DD-PBE0": -5.2, "HISS": -6.3, "HSE06, relaxed": -4.9}, "range_in_decades": 1.8, "H's_rate_over_D's": 1.4}, "250 °C": {"prefactor_THz": 8.7, "log10_of_the_rate_per_second": {"r²SCAN": 0.4, "HSE06": 0.1, "DD-PBE0": -0.1, "HISS": -0.9, "HSE06, relaxed": 0.1}, "range_in_decades": 1.3, "H's_rate_over_D's": 1.2}, "400 °C": {"prefactor_THz": 7.2, "log10_of_the_rate_per_second": {"r²SCAN": 3.1, "HSE06": 2.9, "DD-PBE0": 2.7, "HISS": 2.1, "HSE06, relaxed": 2.9}, "range_in_decades": 1.0, "H's_rate_over_D's": 1.2}}}, {"hop": "from H on metal to a hydroxyl", "saddles_on_the_way": 3, "H_moves_Å": [2.54], "film's_change": {"furthest_move": "In by 1.68 Å", "move_over_0.5_Å": "3 In and 6 O", "bonds_broken": "6 In–O", "bonds_made": "6 In–O"}, "saddle": {"its_unstable_mode_moves_most": "H", "hydrogen": [{"nearest_O_Å": 1.442, "next_O_Å": 2.8, "between_those_O_Å": 3.64, "nearest_O's_metals": "In at 2.06 Å (6 O), In at 2.17 Å (6 O), In at 2.18 Å (6 O)", "its_metals": "In at 1.85 Å (3 O), In at 2.28 Å (6 O)", "Bader_charge_e": -0.01}], "atoms_within_3.5_Å_of_the_moving_H_xyz": "H 0.00 0.00 0.00; O -0.74 0.14 1.23; In 0.96 0.38 -1.53; In -1.20 -1.80 0.74; In 1.08 0.30 2.42; O 0.49 2.41 -1.33; O 1.10 -1.98 1.70; O 2.20 1.58 1.06; O -2.71 -0.93 -0.59; O -0.79 -0.10 -2.98; In -1.90 1.74 2.13; In 0.86 3.21 0.69", "imaginary_wavenumber_cm⁻¹": 1017}, "end": {"hydrogen_is": "a hydroxyl", "hydrogen": [{"nearest_O_Å": 0.978, "next_O_Å": 2.19, "between_those_O_Å": 3.13, "nearest_O's_metals": "In at 2.21 Å (5 O), In at 2.24 Å (6 O), In at 2.29 Å (6 O)", "Bader_charge_e": 0.58}], "trapped_electrons": {"of_the_highest_filled_level": "In with 3 O has 22% (and gains 0.64 e), In with 5 O has 12% (and gains 0.35 e)", "closest_of_those_metals": "In–In at 3.17 Å, against 3.43 in the perfect film"}}, "end_over_the_start_eV": {"r²SCAN": 0.65, "HSE06": 0.7, "DD-PBE0": 0.78, "HISS": 1.14, "HSE06, relaxed": 0.68}, "barrier_eV": {"r²SCAN": 1.81, "HSE06": 1.88, "DD-PBE0": 1.93, "HISS": 2.14, "HSE06, relaxed": 1.87}, "barrier's_range_across_methods": {"eV": 0.33, "percent_of_their_mean": 17}, "zero-point_change_eV": -0.07, "rates": {"100 °C": {"prefactor_THz": 300.0, "log10_of_the_rate_per_second": {"r²SCAN": -10.0, "HSE06": -10.9, "DD-PBE0": -11.6, "HISS": -14.4, "HSE06, relaxed": -10.8}, "range_in_decades": 4.5, "H's_rate_over_D's": 2.9}, "250 °C": {"prefactor_THz": 130.0, "log10_of_the_rate_per_second": {"r²SCAN": -3.3, "HSE06": -4.0, "DD-PBE0": -4.5, "HISS": -6.5, "HSE06, relaxed": -3.9}, "range_in_decades": 3.2, "H's_rate_over_D's": 2.0}, "400 °C": {"prefactor_THz": 92.0, "log10_of_the_rate_per_second": {"r²SCAN": 0.4, "HSE06": -0.1, "DD-PBE0": -0.5, "HISS": -2.1, "HSE06, relaxed": 0.0}, "range_in_decades": 2.5, "H's_rate_over_D's": 1.7}}}, {"hop": "from H on metal to a hydroxyl", "saddles_on_the_way": 4, "H_moves_Å": [4.17], "film's_change": {"furthest_move": "O by 2.06 Å", "move_over_0.5_Å": "2 O and 2 In", "bonds_broken": "6 In–O", "bonds_made": "4 In–O"}, "saddle": {"its_unstable_mode_moves_most": "H", "hydrogen": [{"nearest_O_Å": 1.433, "next_O_Å": 2.48, "between_those_O_Å": 2.72, "nearest_O's_metals": "In at 2.15 Å (5 O), In at 2.18 Å (6 O), In at 2.20 Å (5 O)", "its_metals": "In at 2.13 Å (5 O), In at 2.15 Å (5 O), In at 2.21 Å (5 O)", "Bader_charge_e": -0.15}], "atoms_within_3.5_Å_of_the_moving_H_xyz": "H 0.00 0.00 0.00; O -1.26 -0.47 0.48; In 1.98 -0.11 0.79; In 0.64 -0.28 -2.03; In -0.85 1.49 1.39; O 0.87 -2.02 1.16; O 2.30 -1.30 -1.06; In -2.21 -1.29 -1.27; O -0.29 -2.22 -1.82; In -0.86 -1.63 2.28; O -1.46 -0.01 -2.68; O 1.40 1.33 2.51; O -1.01 0.38 3.12; O -2.46 2.34 0.22; In 1.08 -3.24 -0.52", "imaginary_wavenumber_cm⁻¹": 1313}, "end": {"hydrogen_is": "a hydroxyl", "hydrogen": [{"nearest_O_Å": 0.972, "next_O_Å": 1.88, "between_those_O_Å": 2.65, "nearest_O's_metals": "In at 2.16 Å (5 O), In at 2.22 Å (6 O), In at 2.55 Å (5 O)", "Bader_charge_e": 0.56}], "trapped_electrons": {"of_the_highest_filled_level": "In with 5 O has 16% (and gains 0.52 e), In with 5 O has 13% (and gains 0.43 e), In with 5 O has 6% (and gains 0.19 e)", "closest_of_those_metals": "In–In at 2.93 Å, against 3.25 in the perfect film"}}, "end_over_the_start_eV": {"r²SCAN": 0.85, "HSE06": 0.82, "DD-PBE0": 0.89, "HISS": 1.16, "HSE06, relaxed": 0.8}, "barrier_eV": {"r²SCAN": 1.98, "HSE06": 2.09, "DD-PBE0": 2.17, "HISS": 2.47, "HSE06, relaxed": 2.09}, "barrier's_range_across_methods": {"eV": 0.49, "percent_of_their_mean": 23}, "zero-point_change_eV": -0.1, "rates": {"100 °C": {"prefactor_THz": 2400.0, "log10_of_the_rate_per_second": {"r²SCAN": -11.4, "HSE06": -12.9, "DD-PBE0": -13.9, "HISS": -18.0, "HSE06, relaxed": -12.8}, "range_in_decades": 6.7, "H's_rate_over_D's": 4.7}, "250 °C": {"prefactor_THz": 570.0, "log10_of_the_rate_per_second": {"r²SCAN": -4.3, "HSE06": -5.4, "DD-PBE0": -6.1, "HISS": -9.1, "HSE06, relaxed": -5.4}, "range_in_decades": 4.8, "H's_rate_over_D's": 2.4}, "400 °C": {"prefactor_THz": 330.0, "log10_of_the_rate_per_second": {"r²SCAN": -0.3, "HSE06": -1.2, "DD-PBE0": -1.7, "HISS": -4.0, "HSE06, relaxed": -1.1}, "range_in_decades": 3.7, "H's_rate_over_D's": 1.9}}}]}], "note_on_the_runs": "A run of rough relaxations has up to four, with the time of all and the steps of the longest.", "run_times": ["rough r²SCAN relaxations of a search, in our DFT code, 18 runs (155 atoms): 380 to 1,694 s each on 4 vCPUs (AMD EPYC, Intel Xeon).", "rough r²SCAN bands, with their saddles and descents, in our DFT code, 24 runs (155 atoms): 366 to 5,138 s each on 4 vCPUs (AMD EPYC, Intel Xeon).", "r²SCAN saddle search and single point, in our DFT code, 4 runs (155 atoms): 261 to 560 s each on 8 vCPUs (AMD EPYC, Intel Xeon).", "single points in HSE06, DD-PBE0, HISS, with the search for lower states, in our DFT code, 6 runs (155 atoms): 37 to 58 s each on one H100.", "HSE06 saddle search and single point, in our DFT code, 3 runs (155 atoms): 29 to 38 s each on one H100.", "r²SCAN relaxation and single point, in our DFT code, 3 runs (155 atoms): 202 to 591 s each on 8 vCPUs (AMD EPYC, Intel Xeon).", "HSE06 relaxation and single point, in our DFT code, 3 runs (155 atoms): 21 to 26 s each on one H100.", "the whole cell's rough r²SCAN force constants, by finite differences, in our DFT code, 4 runs (155 atoms): 139 to 170 s each on one H100."]}